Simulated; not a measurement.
{"reaction": "Rh(EtCp)(chd) + OH → Rh(cyclo[C(CH2CH2)CHCHCHCH])(chd) + H2O", "what": "Abstraction in the gas: OH takes H from C.", "abbreviations": {"EtCp": "ethylcyclopentadienyl, C7H9", "chd": "1,3-cyclohexadiene, C6H8"}, "about": "One reaction of two uncharged molecules in the gas. The first is a precursor for atomic layer or chemical vapour deposition, a fragment of one or the product of its earlier exchanges, and the other a co-reactant, etchant, by-product or radical that it may meet. Such reactions run where doses overlap, and are only analogues of those on a surface. The reaction was listed by rule, so the same pair may react faster in another way, and its molecules may never have been made. Each is taken as a monomer, though some, such as BH3 and many of Al's, dimerise. Formulas show which atoms are joined, and no multiple bonds.", "method": {"program": "PySCF 2.15.1, in Gaussian basis sets with density fitting. Elements beyond Kr have scalar-relativistic core potentials, and lighter ones no relativity.", "search": "The learned potential OrbMol-v2 searched each molecule's shapes, conformers and spins. It sought the path from random guesses with the bonds half made, and by drawing the free molecules together, and followed each saddle down on both sides. Isomers of one complex are taken to interconvert freely.", "structures": "The lowest few forms of each molecule and the lowest path's saddles were relaxed in ωB97X-D3(BJ), in def2-TZVP with def2-SVP on C and H. So were that path's intermediates, and the reactants' complex and the deepest one where the potential binds them by over 34 kJ/mol, in one whole spin. That functional also gave the harmonic vibrations (by finite differences), the dipoles, the Mayer bond orders and the Hirshfeld charges, whose free atoms are spherical, spin-restricted Hartree–Fock ones.", "energies": "Single points on those structures in def2-TZVPD, with no counterpoise correction. ωB97M-V is the main method, and each molecule has the spin that is lowest in it. Open shells are unrestricted, and so is a singlet saddle, pair's complex or molecule with a partly filled d shell, where ωB97X-D3(BJ) finds that lower. Those states were tested for stability only in that functional, from which the others start. The d⁰ molecules of Cr, Ru and Os were tested too, unless a doubt says otherwise, but are taken as open shells only where all four functionals prefer that by 8 kJ/mol or more, since exact exchange favours it. Other singlet molecules are restricted and untested. r²SCAN has no exact exchange, and usually puts barriers too low. Spin–orbit coupling is left out, but for the levels of free O, OH and halogen atoms, which are from separate first-order PBE0 runs in our DFT code.", "thermal_terms": "Ideal gases at 1 bar, of rigid rotors with unscaled harmonic vibrations, each in one conformer. The entropy of modes under about 100 cm⁻¹ is damped by Grimme's formula. All the methods share these terms.", "rates": "Transition-state theory from the free reactants over each saddle, with Eckart's tunnelling. That is in series with their meeting, as hard spheres 5 Å across, and with the products' parting, by detailed balance with such a meeting (or for a single product, with its falling apart at kT/h). They're forward rates, in the limit of high pressure, with any complex in a steady state. An error of 10 kJ/mol changes one eightfold at 300 °C. The shared entropies' error can be tenfold too, and isn't in the spread."}, "known_errors": ["Against measurements on small molecules, ωB97M-V missed three of our five marks. Its reaction enthalpies are off by 7 kJ/mol on average (8%) in 27 cases with no transition metal, which passed, and by 20 (24%) in 14 with one, which missed. Its 16 rates of abstraction are off threefold on average, which passed. Its 12 other rates are off twentyfold, and their changes between like cases by 106%, which missed. The worst are its only two of transition metals: Ti(NMe2)4 with NH3 is ten million times too slow, for no known reason, and Fe(CO)4 with H2, which changes spin, 20,000 times too fast. Its 20 activation energies are off by 7 kJ/mol (42%), which missed. In that order CCSD(T), which lacks that Ti case, is off by 6%, 16%, elevenfold, eightfold and 21%. Four more cases have no calculated rate. Nearly all the rates are of silanes and germanes, and none is of Mo, W, Ru, Rh or Ir, nor of an exchange between centres, a silylation, an addition to an oxo or a transfer of O.", "In 47 random cases with a rate, most of them small, a separate search from other random starts gave one over ten times higher in 1 (2%), by 300,000 times, and over ten times lower in 2.", "DFT refines only the potential's lowest saddle for a stage, unless that fails. "], "molecules": {"Rh(EtCp)(chd)": {"spin": "singlet", "reacting_bonds": ["C–H 1.10 Å, order 0.97"], "charges_e": ["Rh +0.33", "C -0.12"], "dipole_D": 0.2, "symmetry_number": 1}, "OH": {"spin": "doublet", "dipole_D": 1.75, "symmetry_number": 1}, "Rh(cyclo[C(CH2CH2)CHCHCHCH])(chd)": {"spin": "doublet", "charges_e": ["Rh +0.33"], "dipole_D": 0.27, "symmetry_number": 1}, "H2O": {"spin": "singlet", "reacting_bonds": ["O–H 0.96 Å, order 1.00"], "dipole_D": 2.05, "symmetry_number": 2}}, "reaction_enthalpy_at_298_K_kJ_mol": {"ωB97M-V": -67.8, "PW6B95-D3(BJ)": -67.5, "PBE0-D3(BJ)": -70.7, "r²SCAN-D4": -78.5, "range": "11.0 kJ/mol, 15% of their mean size", "signs": "agree"}, "of_which_zero_point_kJ_mol": -6.3, "reaction_entropy_at_298_K_J_mol_K": 12.9, "ωB97M-V_reaction_free_energy_at_1_bar_kJ_mol": {"100 °C": -72.8, "200 °C": -74.4, "300 °C": -76.1, "400 °C": -77.9}, "paths": [{"whole_spin": "doublet", "tries": 224, "path": "The lowest found. A lower one may exist.", "stages": [{"saddle_between": "the reactants' complex and the products' complex, by descents on the potential, whose saddle is like this one", "imaginary_mode_cm-1": "960i", "enthalpy_over_the_free_reactants_at_298_K_kJ_mol": {"ωB97M-V": -9.2, "PW6B95-D3(BJ)": -19.4, "PBE0-D3(BJ)": -23.1, "r²SCAN-D4": -37.0, "range": "27.8 kJ/mol, 125% of their mean size", "signs": "agree"}, "of_which_zero_point_kJ_mol": -4.7, "entropy_at_298_K_J_mol_K": -147.6, "parting": ["C–H 1.21 Å, order 0.69"], "forming": ["O–H 1.33 Å, order 0.38"], "charge_on_the_first_reactants_atoms_e": 0.14, "spin_on_them": 0.39, "structure_Å": "Rh 0.00 0.00 0.00; C 1.99 0.20 -3.01; H 2.78 0.16 -2.10; H 1.39 -0.72 -2.91; H 2.63 0.17 -3.91; C 1.16 1.47 -2.90; H 0.51 1.55 -3.78; H 1.84 2.34 -2.93; C 0.31 1.57 -1.66; C -1.07 1.16 -1.54; H -1.65 0.69 -2.34; C -1.56 1.52 -0.26; H -2.58 1.39 0.11; C -0.46 2.10 0.46; H -0.50 2.48 1.48; C 0.67 2.15 -0.41; H 1.64 2.59 -0.17; C 0.96 -1.86 -0.12; H 1.79 -2.03 -0.81; C 1.17 -1.28 1.17; H 2.17 -1.00 1.52; C -0.04 -0.97 1.87; H 0.07 -0.34 2.76; C -1.19 -1.97 1.92; H -2.09 -1.45 2.27; H -0.97 -2.75 2.67; C -1.42 -2.58 0.53; H -1.33 -3.68 0.56; H -2.44 -2.36 0.17; C -0.42 -2.02 -0.47; H -0.62 -2.25 -1.52; O 3.44 0.27 -0.95; H 2.64 0.37 -0.40"}], "lowest_complexes_found": [{"what": "the reactants' complex", "enthalpy_over_the_free_reactants_at_298_K_kJ_mol": {"signs": "agree"}, "entropy_at_298_K_J_mol_K": -139.3, "parting": ["C–H 1.10 Å, order 0.96"], "forming": ["O–H 2.48 Å, order 0.00"], "other_bonds_between_the_two": ["Rh–O 2.12 Å, order 0.67"], "charge_on_the_first_reactants_atoms_e": 0.34, "spin_on_them": 0.86}]}], "rates": {"°C": [100, 200, 300, 400], "log10_rate_constant_cm3_per_molecule_and_s": {"ωB97M-V": [-12.9, -13.0, -13.0, -13.0], "PW6B95-D3(BJ)": [-11.4, -11.8, -12.1, -12.2], "PBE0-D3(BJ)": [-10.9, -11.4, -11.7, -11.9], "r²SCAN-D4": [-9.4, -10.0, -10.5, -10.9], "range": [3.5, 3.0, 2.5, 2.1]}, "ωB97M-V_log10_chance_per_collision": [-3.6, -3.8, -3.8, -3.9], "ωB97M-V_limited_at_300_°C_by": "a saddle", "ωB97M-V_tunnelling_factor_at_the_highest_saddle": [1.0, 1.0, 1.0, 1.0]}, "doubts": ["Some of these results are doubtful; see the notes after them."], "notes_on_the_results": {"doubts": ["Its highest saddle lies below the free reactants in electronic energy, where transition-state theory overstates the rate. No barrier was sought on the way into the complex before it."]}, "run_times": ["search over shapes, conformers and spins, with the learned potential OrbMol-v2, 2 runs (30 to 31 atoms): 220 to 333 s each on 16 vCPUs (AMD EPYC).", "ωB97X-D3(BJ) relaxations and vibrations, and single points in four functionals, in PySCF, 2 runs (30 to 31 atoms): 4,658 to 4,982 s each on 16 vCPUs (AMD EPYC).", "search over shapes, conformers and spins, with the learned potential OrbMol-v2, 2 runs (2 to 3 atoms): 9 to 13 s each on 4 vCPUs (Intel Xeon).", "ωB97X-D3(BJ) relaxations and vibrations, and single points in four functionals, in PySCF, 2 runs (2 to 3 atoms): 7 to 18 s each on 4 vCPUs (AMD EPYC).", "search for a reaction's path, with the learned potential OrbMol-v2, 2 runs (33 atoms): 1,602 to 2,559 s each on 16 vCPUs (AMD EPYC).", "ωB97X-D3(BJ) saddle search and vibrations, and single points in four functionals, in PySCF (33 atoms): 8,084 s on 16 vCPUs (AMD EPYC).", "ωB97X-D3(BJ) relaxation of a complex, its vibrations, and single points in four functionals, in PySCF (33 atoms): 6,595 s on 16 vCPUs (AMD EPYC)."]}